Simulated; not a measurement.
{"property": "local vibrational modes of a defect", "host": "Hf₀.₅Zr₀.₅O₂ in hafnia's polar orthorhombic form, with Hf and Zr in alternate (001) planes", "formula": "HfZrO4", "defect": "an interstitial O paired with an interstitial O", "symbol": "O_i–O_i", "charge": "0", "space_group_of_the_host": "Pc", "series": ["Local modes of an interstitial O paired with another defect, in Hf₀.₅Zr₀.₅O₂ in hafnia's polar orthorhombic form, with Hf and Zr in alternate (001) planes", "Local modes of O_i–O_i in Hf₀.₅Zr₀.₅O₂ in hafnia's polar orthorhombic form, with Hf and Zr in alternate (001) planes, by charge", "Local modes of O_i–O_i(0) across hosts"], "method": "Every value is calculated by DFT, and not measured, in the plane-wave PAW program VASP 6.6.1, and is in the meta-GGA r²SCAN unless it's under another method's name. The cell has 96 sites, on the lattice of r²SCAN in our DFT code, with one mean-value k-point, a cutoff of 500 eV and the PAW files Hf_sv_GW, O_GW_new and Zr_sv_GW. Each run began with a rough one in PBEsol. The form and spin that it starts from were the lowest at this charge in HSE06, in a search of many sites, shapes and spins in our DFT code, on an earlier build, in which this charge is stable for some Fermi levels. That leaves out states whose carrier spreads into the host's bands. Such a search misses a lower form in about 4% of cases. r²SCAN relaxed that start, and moved each light atom (O#1 and O#2) by ±0.02 Å along three axes. The other force constants began as the perfect supercell's in r²SCAN, with guessed springs for new bonds. Those that a local mode needs were then calculated, by further moves along it, until at least 95% of it lay along calculated moves. That analysis is by our own code. To compare methods, the screened hybrid HSE06 and the GGAs PBEsol and RPBE were each set to relax the defect in that cell, and to move it there along the highest of those modes, up to three (only the highest of a degenerate set), allowing for a small change in their shape. All keep that one lattice. Each method's own would change its values. There is no dispersion term, spin–orbit coupling, temperature or zero-point expansion of the lattice.", "lab_check": "For modes of heavier atoms, r²SCAN passed a check against 45 measured lines in semiconductors, with none in an oxide. It found no mode for one. Its harmonic values of the rest were 2.0% off on average and 9% at worst, and its changes between defects in one host were 8% off, with the right sign in 269 of the 270 that were over 3%. HSE06 was about 2% off, and PBEsol and RPBE 3 to 4% too low. Over both H and heavier atoms, 45 isotope shifts were 4.6% off. Most of the measured lines were read in abstracts, reviews and tables, and no mode in a gap of the host's bands was among them.", "known_error": "In 95 defects in oxides, nitrides and other crystals with wide gaps, a cell of about twice this size changed local modes by 0.5% on average and 2.6% at most, but for one that relaxed otherwise. A 2×2×2 k-mesh changed those of about 120 defects by 0.2% on average and 3% at most. Harder PAW files at 950 eV changed 115 defects' modes by 0.5% on average and 7% at most. Moving every atom changed three defects' by at most 0.2%. A mode near a band's edge can count as local in one cell and not in another, and one can be missed if it's weakly localised, above all in a gap, or if it lies mostly on a displaced neighbour. Under 1,000 cm⁻¹ HSE06's values, which come from its forces, are now and then rough. ", "definitions": "A local mode here lies outside the perfect crystal's phonon bands (over 1% above their top, or in a gap and 2.5% clear of them), and has at least 30% of its kinetic energy on the light atoms and their neighbours. The defect's other atoms may have modes of their own, which are given apart, and only where they were calculated and lie over 2% above the bands. The point group is that of the atoms within about 3 Å of the defect, to 0.05 Å. Modes that it makes degenerate are given as one, at their mean, since the cell's shape and its k-points can split them, and can lower the point group too. Wavenumbers are harmonic unless they're called anharmonic, and are for each element's commonest isotope. Whether a mode shows in infrared absorption or Raman scattering isn't calculated. A light atom's force constants and own wavenumbers are with every other atom held, along its three principal axes, and aren't lines of a spectrum. Its quartiles are those of the wavenumbers among which its kinetic energy along that axis is shared once all atoms move. Inside the host's bands these are rough, since they rest mostly on the perfect crystal's force constants, and are no sharp lines. A small v is a vacancy.", "notes": ["In the search r²SCAN preferred a somewhat different structure, so in r²SCAN this one may be metastable."], "structure_in_r²SCAN": {"shape": "One O lies 0.84 Å from a 3-fold site of O, with 1 O at 1.46 Å, 2 Zr at 2.11 to 2.14 Å and 1 Hf at 2.64 Å. One O lies 0.81 Å from a 3-fold site of O, with 1 O at 1.45 Å, 2 Zr at 2.10 to 2.14 Å and 1 Hf at 2.67 Å. Those two atoms are 2.76 Å apart. Of the host's other atoms, these have drawn apart: Zr–O from 2.16 to 2.92 Å and Zr–O from 2.16 to 2.97 Å.", "point_group": "C1", "atoms_Å": {"O#1": "0.000 0.000 0.000", "O#2": "2.616 -0.873 0.029", "O#3": "-0.302 -0.417 -1.358", "O#4": "2.318 -0.443 -1.330", "Zr#5": "-0.924 -1.886 0.016", "Zr#6": "1.840 1.086 0.045", "Zr#7": "4.521 -1.844 -0.029", "Hf#8": "2.123 -1.789 2.450", "Hf#9": "-0.535 0.904 2.453"}, "largest_force_left_eV/Å": 0.009}, "electrons_in_r²SCAN": {"net_spin_μB": 0, "least_gap_within_one_spin_at_the_k_point_eV": 4.16, "energies_of_other_net_spins_above_it_unrelaxed_eV": {"2 μB": 3.68}}, "top_of_the_host's_phonon_bands_in_r²SCAN": "784 cm⁻¹, from the force constants of a perfect cell of 144 sites. Those lack the long-range field of the longest longitudinal optical waves, which may lie higher, or in a gap. Without that field a gap among the optical bands can also close, and a mode in it then isn't listed.", "local_modes": [{"r²SCAN_wavenumber_cm⁻¹": 942, "degeneracy": 1, "lies": "20% above the host's phonon bands", "motion": "It mainly stretches O#3–O#1.", "shares_of_its_kinetic_energy": {"O#3": 0.56, "O#1": 0.41}, "moves_for_a_longest_of_1": {"O#1": "0.26 0.35 0.74", "O#2": "-0.03 0.04 -0.05", "O#3": "-0.13 0.04 -0.99", "O#4": "0.00 0.01 0.07"}, "changes_of_bonds_with_those_moves": {"O#1–O#3": 1.79, "O#1–Zr#5": 0.45, "O#1–Zr#6": -0.42, "O#1–Hf#9": -0.75, "O#2–O#4": -0.12}, "isotopes_in_r²SCAN": [{"change": "¹⁸O in place of ¹⁶O at O#1 and O#2", "wavenumber_cm⁻¹": 921, "shift_cm⁻¹": -21.4}, {"change": "¹⁸O in place of ¹⁶O at O#3", "wavenumber_cm⁻¹": 913, "shift_cm⁻¹": -29.6}], "by_method_cm⁻¹": {"r²SCAN": 942, "HSE06": 1048, "PBEsol": 912, "RPBE": 896}, "methods'_range_as_%_of_their_mean": 16.0}, {"r²SCAN_wavenumber_cm⁻¹": 932, "degeneracy": 1, "lies": "19% above the host's phonon bands", "motion": "It mainly stretches O#4–O#2.", "shares_of_its_kinetic_energy": {"O#4": 0.55, "O#2": 0.42}, "moves_for_a_longest_of_1": {"O#1": "0.00 0.01 0.06", "O#2": "0.25 -0.36 0.76", "O#3": "0.00 0.00 -0.08", "O#4": "-0.15 -0.02 -0.99"}, "changes_of_bonds_with_those_moves": {"O#1–O#3": 0.14, "O#2–O#4": 1.82, "O#2–Zr#6": 0.46, "O#2–Zr#7": -0.37, "O#2–Hf#8": -0.78}, "isotopes_in_r²SCAN": [{"change": "¹⁸O in place of ¹⁶O at O#1 and O#2", "wavenumber_cm⁻¹": 911, "shift_cm⁻¹": -21.8}, {"change": "¹⁸O in place of ¹⁶O at O#4", "wavenumber_cm⁻¹": 904, "shift_cm⁻¹": -28.5}], "by_method_cm⁻¹": {"r²SCAN": 932, "HSE06": 1041, "PBEsol": 899, "RPBE": 885}, "methods'_range_as_%_of_their_mean": 16.6}], "light_atoms_in_r²SCAN": [{"atom": "O#1", "neighbours_Å": {"O#3": 1.453, "Zr#5": 2.1, "Zr#6": 2.137, "Hf#9": 2.669}, "principal_axes": [{"axis": "0.42 0.54 0.73", "force_constant_eV/Å²": 28.7, "own_wavenumber_cm⁻¹": 698, "quartiles_cm⁻¹": [290, 660, 940]}, {"axis": "0.51 0.52 -0.68", "force_constant_eV/Å²": 17.8, "own_wavenumber_cm⁻¹": 550, "quartiles_cm⁻¹": [470, 570, 630]}, {"axis": "0.75 -0.66 0.05", "force_constant_eV/Å²": 4.32, "own_wavenumber_cm⁻¹": 271, "quartiles_cm⁻¹": [200, 250, 320]}]}, {"atom": "O#2", "neighbours_Å": {"O#4": 1.456, "Zr#6": 2.107, "Zr#7": 2.139, "Hf#8": 2.635}, "principal_axes": [{"axis": "0.41 -0.54 0.73", "force_constant_eV/Å²": 28.7, "own_wavenumber_cm⁻¹": 698, "quartiles_cm⁻¹": [310, 640, 930]}, {"axis": "-0.54 0.50 0.67", "force_constant_eV/Å²": 17.2, "own_wavenumber_cm⁻¹": 541, "quartiles_cm⁻¹": [460, 560, 620]}, {"axis": "0.73 0.67 0.09", "force_constant_eV/Å²": 5.25, "own_wavenumber_cm⁻¹": 299, "quartiles_cm⁻¹": [210, 300, 360]}]}], "bonds_by_method_Å": {"O#1–O#3": {"r²SCAN": 1.453, "HSE06": 1.419, "PBEsol": 1.45, "RPBE": 1.466}, "O#2–O#4": {"r²SCAN": 1.456, "HSE06": 1.422, "PBEsol": 1.454, "RPBE": 1.469}}, "host_crystal": {"primitive_cell_Å": ["0.0000 5.0511 0.0000", "-0.0077 0.0000 5.0781", "5.2654 0.0000 -0.0080"], "supercell_matrices": {"96 sites": [[0, 0, 2], [1, 2, 0], [-2, 0, 1]]}}, "run_times": ["r²SCAN relaxation, force constants and local modes, in VASP, in the small cell (98 atoms): 6,009 s on 16 vCPUs (Intel Xeon).", "HSE06 relaxation and displacements, in VASP, in the small cell (98 atoms): 7,565 s on 32 vCPUs (AMD EPYC).", "PBEsol relaxation and displacements, in VASP, in the small cell (98 atoms): 1,033 s on 16 vCPUs (AMD EPYC).", "RPBE relaxation and displacements, in VASP, in the small cell (98 atoms): 1,666 s on 16 vCPUs (AMD EPYC).", "r²SCAN single point at another spin, in VASP, in the small cell (98 atoms): 435 s on 16 vCPUs (AMD EPYC)."]}